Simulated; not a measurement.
{"material": "amorphous Si₃₉Y₃₈La₂₃ oxynitride with 18% N", "family": "silicate, aluminate and oxynitride glasses", "design": {"Al": 0, "Mg": 0, "Sr": 0, "La": 23, "Y": 38, "Sc": 0, "Ta": 0, "Ti": 0, "nitrogen": 18}, "nominal_atomic_percent": {"Si": 15.26, "Y": 14.87, "La": 9.0, "O": 49.91, "N": 10.96}, "method": "One small cell of this glass, which a learned potential quenched from the melt. r²SCAN in the DFT code relaxed the atoms without spin, in a cell whose volume the potential had set, and HSE06 was run on the result. A gap lies between a cell's highest filled and lowest empty levels at Γ, so tail and defect states count. The formation energy is from the elements' crystals and O₂ and N₂ molecules, with no correction. The quench is many orders of magnitude faster than any real melt's, and the glass has no hydrogen or pores, so a deposited film may be denser or lighter. This composition may crystallise, unmix or lose nitrogen when it is really melted.", "check_against_measurements": "None of these values has been checked against measurements.", "atoms_in_the_cell": {"La": 7, "N": 8, "O": 39, "Si": 12, "Y": 11}, "shows_crystalline_order": false, "formation_energy_ev_per_atom": -3.106, "r2scan_gap_ev": 3.257, "hse06_gap_ev": 4.125, "relaxation": {"converged": true, "steps": 7, "energy_change_ev": -0.139, "largest_force_left_ev_per_angstrom": 0.055}, "structure_from_the_learned_potential": {"cubic_cell_side_angstrom": 10.272, "positions_angstrom": {"La": [[7.222, 8.156, 0.454], [0.282, 7.394, 1.781], [2.846, 4.55, 3.905], [8.989, 10.189, 4.08], [2.08, 3.659, 0.298], [1.293, 9.634, 9.08], [5.662, 2.155, 0.043]], "N": [[9.735, 9.462, 0.651], [0.913, 5.455, 8.231], [5.126, 0.441, 1.624], [3.76, 5.72, 8.775], [0.975, 1.048, 4.359], [8.72, 4.408, 8.17], [9.652, 1.776, 2.094], [4.907, 8.401, 10.13]], "O": [[4.021, 6.781, 3.363], [6.055, 4.133, 8.491], [4.14, 1.821, 4.765], [6.788, 1.157, 3.748], [7.212, 4.559, 5.992], [2.575, 7.737, 7.547], [6.825, 1.552, 7.099], [5.053, 9.327, 3.827], [0.189, 3.672, 3.744], [7.307, 9.134, 2.608], [3.785, 3.001, 8.831], [1.807, 3.085, 6.041], [2.121, 2.399, 2.384], [2.954, 8.741, 4.842], [6.159, 4.521, 3.512], [1.904, 7.307, 9.991], [7.022, 9.331, 8.361], [5.333, 7.331, 5.544], [0.137, 8.466, 3.776], [6.76, 6.494, 7.798], [5.96, 6.236, 1.402], [1.577, 5.821, 5.173], [10.038, 4.615, 0.308], [2.96, 9.101, 1.638], [3.457, 0.466, 9.762], [2.047, 5.458, 1.823], [8.637, 6.144, 2.726], [9.051, 6.844, 9.5], [7.952, 1.304, 10.236], [4.423, 4.055, 1.435], [4.46, 3.903, 6.512], [9.7, 2.096, 6.354], [1.749, 0.724, 7.0], [0.165, 1.55, 9.682], [7.538, 9.439, 5.898], [4.965, 9.998, 6.943], [0.038, 8.951, 7.266], [6.979, 3.756, 1.157], [9.092, 6.583, 5.801]], "Si": [[4.329, 7.959, 4.434], [6.589, 10.191, 7.01], [0.657, 2.202, 3.129], [4.431, 4.338, 8.087], [4.117, 9.707, 0.59], [7.21, 4.939, 7.597], [2.222, 6.483, 8.576], [5.863, 4.698, 1.892], [6.103, 10.201, 2.913], [0.96, 1.688, 5.94], [9.449, 0.867, 0.636], [9.743, 5.387, 9.151]], "Y": [[4.863, 7.833, 7.852], [0.05, 4.603, 6.131], [6.062, 2.842, 5.047], [8.523, 7.909, 7.447], [8.736, 2.136, 8.296], [3.763, 6.816, 1.1], [3.686, 1.659, 6.939], [8.915, 4.087, 2.085], [1.129, 7.858, 5.665], [7.315, 6.352, 4.503], [3.083, 0.355, 3.45]]}}, "structure_relaxed_by_dft": {"cubic_cell_side_angstrom": 10.272, "positions_angstrom": {"La": [[7.229, 8.178, 0.432], [0.28, 7.342, 1.76], [2.883, 4.539, 3.981], [9.009, 10.164, 4.047], [2.108, 3.632, 0.345], [1.323, 9.623, 9.095], [5.671, 2.141, 0.036]], "N": [[9.722, 9.436, 0.621], [0.876, 5.509, 8.169], [5.153, 0.444, 1.61], [3.741, 5.72, 8.75], [0.965, 1.037, 4.377], [8.701, 4.42, 8.199], [9.678, 1.735, 2.091], [4.89, 8.406, 10.111]], "O": [[3.985, 6.831, 3.337], [6.037, 4.134, 8.479], [4.152, 1.803, 4.784], [6.808, 1.171, 3.731], [7.227, 4.528, 6.007], [2.574, 7.753, 7.56], [6.795, 1.544, 7.124], [5.058, 9.348, 3.818], [0.182, 3.656, 3.735], [7.303, 9.133, 2.602], [3.784, 3.004, 8.817], [1.819, 3.122, 5.991], [2.136, 2.366, 2.414], [2.964, 8.773, 4.845], [6.015, 4.531, 3.542], [1.869, 7.271, 9.992], [7.048, 9.349, 8.393], [5.319, 7.328, 5.518], [0.14, 8.446, 3.747], [6.759, 6.503, 7.778], [5.953, 6.215, 1.396], [1.576, 5.827, 5.18], [10.103, 4.648, 0.3], [2.94, 9.148, 1.598], [3.511, 0.531, 9.772], [2.065, 5.404, 1.844], [8.61, 6.064, 2.769], [9.036, 6.835, 9.532], [7.955, 1.306, 10.241], [4.429, 4.029, 1.386], [4.451, 3.9, 6.489], [9.727, 2.143, 6.361], [1.752, 0.781, 7.024], [0.159, 1.545, 9.681], [7.547, 9.469, 5.927], [4.966, 9.973, 6.977], [0.063, 8.974, 7.255], [6.978, 3.729, 1.237], [9.077, 6.612, 5.8]], "Si": [[4.324, 7.985, 4.419], [6.581, 10.179, 7.043], [0.657, 2.183, 3.141], [4.417, 4.332, 8.067], [4.13, 9.729, 0.584], [7.198, 4.947, 7.61], [2.208, 6.487, 8.566], [5.838, 4.684, 1.897], [6.114, 10.213, 2.908], [0.98, 1.725, 5.935], [9.45, 0.841, 0.627], [9.747, 5.404, 9.145]], "Y": [[4.854, 7.805, 7.84], [0.025, 4.629, 6.116], [6.058, 2.816, 5.047], [8.549, 7.937, 7.461], [8.745, 2.136, 8.287], [3.764, 6.822, 1.09], [3.699, 1.637, 6.962], [8.954, 4.058, 2.04], [1.135, 7.876, 5.65], [7.287, 6.321, 4.527], [3.08, 0.351, 3.455]]}}, "run_times": ["a learned potential's quench at 7 K/ps in LAMMPS, 4 melts to a run, 4 runs (399 to 401 atoms): 3,548 to 3,659 s each on 4 vCPUs (AMD EPYC).", "a learned potential's quench of 6 small cells in LAMMPS (79 atoms): 195 s on 4 vCPUs (AMD EPYC).", "r²SCAN relaxation, 6 runs (77 to 82 atoms): 33 to 61 s each on 16 vCPUs (Intel Xeon).", "r²SCAN single point, 6 runs (77 to 82 atoms): 8 to 16 s each on 16 vCPUs (Intel Xeon).", "HSE06 single point, 6 runs (77 to 82 atoms): 29 to 32 s each on 16 vCPUs (Intel Xeon)."]}